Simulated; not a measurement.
{"material": "R-3m KHoS₂(10-14) on Fm-3m PbSe(110)", "family": "junctions of semiconductors and insulators", "design": {"substrate": "PbSe", "film": "KHoS2", "fit": 1}, "method": "One abrupt interface between two stoichiometric slabs in vacuum, at 0 K, with the film strained to the substrate. Indices are on the axes of each space group's standard setting. Each crystal was relaxed beforehand in r²SCAN+rVV10 in VASP. The learned potential PET-MAD ranked its faces and endings, and with D3 chose the arrangement, and but for magnetic metals and some other magnets set the film's thinning and inner displacements and each slab's far face, which DFT holds as they are. r²SCAN+rVV10 in our DFT code (PAW, 480 eV, dipole correction) relaxed up to 6 Å on each side of the interface, and the same atoms of each slab alone, for up to three pairs of endings. The values are those of the pair with the highest work of separation less the cost of its two cuts, which is the potential's less what the bare slabs gain in DFT. Band edges are those of the unstrained bulk crystals in HSE06, plus any spin–orbit shift, lined up by the atoms' potentials in each slab's middle, and followed to the interface along any field there. The spin–orbit shifts of PbSe are HSE06's own, on that build. They're how far the whole zone's edges move, against the mean potential, when the coupling is turned on. The spin–orbit shifts of KHoS₂ are from r²SCAN in VASP.", "check_against_measurements": {"summary": "The valence offsets were compared with published measurements on 103 pairs, whatever face was measured, and the conduction offsets on 40, many of them derived from measured gaps. They were 0.91 and 0.93 eV off (root mean square). Half of the valence offsets were within 0.38 eV, but 19 missed by over 1 eV, and the worst by 3.9 eV. Sorted afterwards, those with a face that is said to be made neutral by a partly filled plane, or with a warning of a field, did no better than predicting no change, and those with a gap of over 6 eV were about 1.2 eV off. The work and the dipole are unchecked. About a fifth of the library was added after this comparison: most of its magnets, ordered alloys and semimetals, every crystal of over 24 atoms, and those with Pr, Nd or a noble gas.", "properties": {"valence offset": {"bar": "missed, with a mean error in a change of 0.92 eV, against a bar of 0.35 and 1.76 for predicting no change", "least_change_taken_as_resolved": "0.95 eV"}, "conduction offset": {"bar": "missed, with a mean error in a change of 0.70 eV, against a bar of 0.35 and 1.42 for predicting no change", "least_change_taken_as_resolved": "0.95 eV"}}}, "known_limit": "Where our DFT code holds a lanthanide's 4f shell in the core, it uses pslibrary's PAW files with an added f projector. That projector was set by agreement with VASP, so a repeat in VASP isn't wholly independent. Our DFT code often warns that a k-mesh, which is shifted off Γ, lacks the crystal's symmetry. For 107 bulk crystals with that warning, the HSE06 gaps were within 0.1 eV of VASP's. Its effect on the slabs is untested.", "warnings": ["The 4f electrons of Ho are held in the core, as for a trivalent atom, by pslibrary's PAW files with an added f projector that was set by agreement with VASP.", "Nothing tests how far the two crystals would react in time, or whether this interface could be grown. Other faces, endings or oxygen contents can give very different values."], "caution": "Some of these results are doubtful; see the notes after them.", "substrate": {"formula": "PbSe", "space_group": "Fm-3m", "lattice_lengths_A": [6.145, 6.145, 6.145], "face": "(110)", "cells_in_the_ending": 1, "outer_planes_before_relaxing": "PbSe, PbSe at 2.2 Å", "on_the_relaxed_bare_face": "each element's outermost atom lies at a depth of 0.0 Å for Se and 0.1 Å for Pb", "hse06_gap_eV": 0.15, "r2scan_rvv10_gap_without_spin_orbit_coupling_eV": 0.57, "spin_orbit_coupling_included": true, "bare_ionisation_energy_eV": 4.69, "bare_electron_affinity_eV": 4.53}, "film": {"formula": "KHoS2", "space_group": "R-3m", "lattice_lengths_A": [4.0, 4.0, 21.816], "face": "(10-14)", "cells_in_the_ending": 1, "outer_planes_before_relaxing": "KHoS, S at 0.4 Å, KHoS at 3.0 Å", "on_the_relaxed_bare_face": "each element's outermost atom lies at a depth of 0.0 Å for K, 0.0 Å for S and 0.4 Å for Ho", "note": "The lattice lengths are the unstrained crystal's, and the bare levels the strained film's.", "hse06_gap_eV": 3.18, "r2scan_rvv10_gap_without_spin_orbit_coupling_eV": 2.65, "spin_orbit_coupling_included": true, "bare_ionisation_energy_eV": 5.44, "bare_electron_affinity_eV": 2.26}, "fit": "3 cells of KHoS₂(10-14) on 4 of PbSe(110), with [20-2-1] along [1-10], in 106.8 Å² and 172 atoms; the film is strained by +2.4% and +0.9% in the plane and −0.4% along its normal", "values": {"valence_offset_eV": -1.29, "conduction_offset_eV": 1.73, "work_of_separation_J_per_m2": 0.48, "shortest_distance_across_A": 2.96, "interface_dipole_eV": -0.55, "alignment": "straddling (type I), with the lower conduction edge in PbSe and the higher valence edge in PbSe"}, "standard_errors": {}, "definitions": {"valence_offset_eV": "The film's valence edge less the substrate's.", "conduction_offset_eV": "The film's conduction edge less the substrate's.", "work_of_separation_J_per_m2": "The energy to part the interface into two relaxed slabs, with the film still strained.", "shortest_distance_across_A": "The shortest distance between an atom of the substrate and one of the film.", "interface_dipole_eV": "How far joining raises the film's levels against the substrate's, from where a common vacuum level puts them."}, "search": ["the learned potential PET-MAD, with D3's dispersion, relaxed 32 placings, and has a work of separation of 0.47 J/m² for this one", "PbSe ends, before relaxing and in one cell of its face, in PbSe, PbSe at 2.2 Å", "KHoS₂ ends, before relaxing and in one cell of its face, in KHoS, S at 0.4 Å, KHoS at 3.0 Å", "the potential has no spin, and was given Y in place of Ho"], "other_endings": [], "bonding": "shortest distance across 2.96 Å (Ho–Se, the film's atom first); contacts within 1.17 times their covalent radii and 0.7 Å of both atoms' shortest: Ho–Se 1.9 per nm² at 2.96–3.06 Å, K–Se 1.9 per nm² at 3.19–3.28 Å, K–Pb 1.9 per nm² at 3.34–3.55 Å, Ho–Pb 1.9 per nm² at 3.49–3.69 Å", "structure": {"cell_A": [[8.69, 0.0, 0.0], [0.0, 12.29, 0.0], [0.0, 0.0, 56.0]], "symbols": "Pb Se Pb Se Pb Se Pb Se Pb Se Pb Se Pb Se Pb Se Pb Se Pb Se Pb Se Pb Se Pb Se Pb Se Pb Se Pb Se Pb Se Pb Se Pb Se Pb Se Pb Se Pb Se Pb Se Pb Se Pb Se Pb Se Pb Se Pb Se Pb Se Pb Se Pb Se Pb Se Pb Se Pb Se Pb Se Pb Se Pb Se Pb Se Pb Se Pb Se Pb Se Pb Se Pb Se Pb Se S K Ho S S K Ho S S K Ho S S K Ho S S K Ho S S K Ho S S K Ho S S K Ho S S K Ho S S K Ho S S K Ho S S K Ho S S K Ho S S K Ho S S K Ho S S K Ho S S K Ho S S K Ho S S K Ho S S K Ho S S K Ho S", "substrate_atoms": 88, "positions_from_the_learned_potential_A": [[0.0, 0.2, 6.9], [8.69, 2.99, 6.86], [2.17, 3.08, 8.8], [2.17, 12.28, 8.83], [0.0, 0.03, 11.21], [0.0, 3.04, 11.21], [2.17, 3.07, 13.29], [2.17, 0.0, 13.29], [0.0, 0.0, 15.46], [0.0, 3.07, 15.46], [2.17, 3.07, 17.64], [2.17, 0.0, 17.64], [0.0, 0.0, 19.81], [0.0, 3.07, 19.81], [2.17, 3.07, 21.98], [2.17, 0.0, 21.98], [8.59, 0.05, 24.14], [0.01, 3.06, 24.06], [2.16, 3.1, 26.55], [2.03, 12.28, 26.55], [8.54, 12.06, 28.47], [0.08, 3.37, 28.6], [0.0, 6.34, 6.9], [8.69, 9.13, 6.86], [2.17, 9.23, 8.8], [2.17, 6.14, 8.83], [0.0, 6.17, 11.21], [0.0, 9.18, 11.21], [2.17, 9.22, 13.29], [2.17, 6.14, 13.29], [0.0, 6.14, 15.46], [0.0, 9.22, 15.46], [2.17, 9.22, 17.64], [2.17, 6.14, 17.64], [0.0, 6.14, 19.81], [0.0, 9.22, 19.81], [2.17, 9.22, 21.98], [2.17, 6.14, 21.98], [8.61, 6.1, 24.08], [0.01, 9.22, 24.04], [2.12, 9.19, 26.3], [2.15, 6.17, 26.36], [8.6, 6.19, 28.31], [0.02, 9.26, 28.45], [4.35, 0.2, 6.9], [4.34, 2.99, 6.86], [6.52, 3.08, 8.8], [6.52, 12.28, 8.83], [4.35, 0.03, 11.21], [4.35, 3.04, 11.21], [6.52, 3.07, 13.29], [6.52, 0.0, 13.29], [4.35, 0.0, 15.46], [4.35, 3.07, 15.46], [6.52, 3.07, 17.64], [6.52, 0.0, 17.64], [4.35, 0.0, 19.81], [4.35, 3.07, 19.81], [6.52, 3.07, 21.98], [6.52, 0.0, 21.98], [4.33, 0.04, 24.06], [4.38, 3.07, 24.13], [6.47, 3.12, 26.55], [6.5, 0.01, 26.56], [3.93, 11.9, 28.6], [4.36, 3.18, 28.43], [4.35, 6.34, 6.9], [4.34, 9.13, 6.86], [6.52, 9.23, 8.8], [6.52, 6.14, 8.83], [4.35, 6.17, 11.21], [4.35, 9.18, 11.21], [6.52, 9.22, 13.29], [6.52, 6.14, 13.29], [4.35, 6.14, 15.46], [4.35, 9.22, 15.46], [6.52, 9.22, 17.64], [6.52, 6.14, 17.64], [4.35, 6.14, 19.81], [4.35, 9.22, 19.81], [6.52, 9.22, 21.98], [6.52, 6.14, 21.98], [4.34, 6.1, 24.08], [4.35, 9.24, 24.1], [6.47, 9.22, 26.3], [6.49, 6.17, 26.3], [4.06, 6.11, 28.46], [4.35, 9.19, 28.22], [4.96, 6.62, 49.14], [2.44, 8.67, 49.14], [6.69, 8.67, 48.77], [8.6, 6.62, 48.81], [6.82, 8.67, 46.14], [4.32, 6.62, 46.06], [0.04, 6.62, 46.07], [1.89, 8.67, 45.9], [0.02, 6.64, 43.3], [6.25, 8.66, 43.12], [1.9, 8.66, 43.12], [3.78, 6.58, 42.94], [1.9, 8.69, 40.39], [8.12, 6.61, 40.21], [3.78, 6.61, 40.21], [5.65, 8.63, 40.03], [3.77, 6.64, 37.48], [1.3, 8.66, 37.29], [5.65, 8.66, 37.29], [7.53, 6.58, 37.11], [5.65, 8.63, 34.51], [3.19, 6.6, 34.24], [7.54, 6.6, 34.29], [0.73, 8.64, 34.07], [7.57, 6.57, 31.5], [5.13, 4.4, 31.39], [0.69, 8.73, 31.3], [2.44, 6.53, 30.85], [4.96, 10.72, 49.14], [2.44, 0.48, 49.14], [6.69, 0.47, 48.77], [8.6, 10.72, 48.81], [6.82, 0.47, 46.14], [4.32, 10.72, 46.06], [0.04, 10.71, 46.07], [1.89, 0.47, 45.9], [0.02, 10.73, 43.3], [6.25, 0.46, 43.12], [1.9, 0.46, 43.12], [3.78, 10.68, 42.94], [1.9, 0.49, 40.39], [8.12, 10.71, 40.21], [3.78, 10.7, 40.21], [5.65, 0.44, 40.03], [3.77, 10.73, 37.48], [1.3, 0.46, 37.29], [5.65, 0.46, 37.29], [7.53, 10.68, 37.11], [5.65, 0.45, 34.57], [3.2, 10.68, 34.32], [7.52, 10.67, 34.36], [0.72, 0.43, 34.34], [7.55, 10.78, 31.63], [5.14, 8.7, 31.29], [0.79, 0.52, 31.72], [2.54, 10.82, 31.1], [4.96, 2.52, 49.14], [2.44, 4.57, 49.14], [6.69, 4.57, 48.77], [8.6, 2.52, 48.81], [6.82, 4.57, 46.14], [4.32, 2.52, 46.06], [0.04, 2.52, 46.07], [1.89, 4.57, 45.9], [0.02, 2.54, 43.3], [6.25, 4.56, 43.12], [1.9, 4.56, 43.12], [3.78, 2.48, 42.94], [1.9, 4.59, 40.39], [8.12, 2.51, 40.21], [3.78, 2.51, 40.21], [5.65, 4.53, 40.03], [3.77, 2.54, 37.48], [1.3, 4.56, 37.29], [5.65, 4.56, 37.29], [7.53, 2.48, 37.11], [5.66, 4.57, 34.53], [3.19, 2.53, 34.46], [7.52, 2.52, 34.41], [0.71, 4.58, 34.18], [7.54, 2.43, 31.74], [5.11, 0.59, 31.56], [0.75, 4.38, 31.44], [2.57, 2.46, 31.5]], "relaxed_positions_A": [[0.0, 0.2, 6.9], [8.69, 2.99, 6.86], [2.17, 3.08, 8.8], [2.17, 12.28, 8.83], [0.0, 0.03, 11.21], [0.0, 3.04, 11.21], [2.17, 3.07, 13.29], [2.17, 0.0, 13.29], [0.0, 0.0, 15.46], [0.0, 3.07, 15.46], [2.17, 3.07, 17.64], [2.17, 0.0, 17.64], [0.0, 0.0, 19.81], [0.0, 3.07, 19.81], [2.17, 3.07, 21.98], [2.17, 0.0, 21.98], [8.6, 0.0, 24.13], [0.02, 3.09, 24.08], [2.16, 3.08, 26.56], [2.04, 12.28, 26.52], [8.54, 12.08, 28.46], [0.1, 3.35, 28.62], [0.0, 6.34, 6.9], [8.69, 9.13, 6.86], [2.17, 9.23, 8.8], [2.17, 6.14, 8.83], [0.0, 6.17, 11.21], [0.0, 9.18, 11.21], [2.17, 9.22, 13.29], [2.17, 6.14, 13.29], [0.0, 6.14, 15.46], [0.0, 9.22, 15.46], [2.17, 9.22, 17.64], [2.17, 6.14, 17.64], [0.0, 6.14, 19.81], [0.0, 9.22, 19.81], [2.17, 9.22, 21.98], [2.17, 6.14, 21.98], [8.61, 6.07, 24.09], [0.01, 9.27, 24.05], [2.11, 9.18, 26.31], [2.15, 6.16, 26.37], [8.6, 6.18, 28.34], [0.02, 9.26, 28.47], [4.35, 0.2, 6.9], [4.34, 2.99, 6.86], [6.52, 3.08, 8.8], [6.52, 12.28, 8.83], [4.35, 0.03, 11.21], [4.35, 3.04, 11.21], [6.52, 3.07, 13.29], [6.52, 0.0, 13.29], [4.35, 0.0, 15.46], [4.35, 3.07, 15.46], [6.52, 3.07, 17.64], [6.52, 0.0, 17.64], [4.35, 0.0, 19.81], [4.35, 3.07, 19.81], [6.52, 3.07, 21.98], [6.52, 0.0, 21.98], [4.32, 0.0, 24.06], [4.38, 3.1, 24.16], [6.49, 3.11, 26.55], [6.5, 0.0, 26.53], [3.96, 11.92, 28.55], [4.37, 3.16, 28.43], [4.35, 6.34, 6.9], [4.34, 9.13, 6.86], [6.52, 9.23, 8.8], [6.52, 6.14, 8.83], [4.35, 6.17, 11.21], [4.35, 9.18, 11.21], [6.52, 9.22, 13.29], [6.52, 6.14, 13.29], [4.35, 6.14, 15.46], [4.35, 9.22, 15.46], [6.52, 9.22, 17.64], [6.52, 6.14, 17.64], [4.35, 6.14, 19.81], [4.35, 9.22, 19.81], [6.52, 9.22, 21.98], [6.52, 6.14, 21.98], [4.34, 6.07, 24.09], [4.35, 9.28, 24.11], [6.47, 9.2, 26.31], [6.5, 6.17, 26.31], [4.09, 6.1, 28.44], [4.35, 9.18, 28.23], [4.98, 6.62, 49.1], [2.46, 8.67, 49.1], [6.71, 8.67, 48.73], [8.62, 6.62, 48.77], [6.85, 8.67, 46.1], [4.35, 6.62, 46.02], [0.07, 6.62, 46.03], [1.91, 8.67, 45.85], [0.05, 6.64, 43.26], [6.27, 8.65, 43.08], [1.93, 8.65, 43.08], [3.8, 6.58, 42.9], [1.92, 8.68, 40.35], [8.14, 6.61, 40.17], [3.8, 6.6, 40.17], [5.68, 8.63, 39.98], [3.79, 6.64, 37.44], [1.33, 8.65, 37.25], [5.67, 8.65, 37.25], [7.55, 6.58, 37.07], [5.67, 8.63, 34.49], [3.19, 6.59, 34.2], [7.54, 6.59, 34.27], [0.71, 8.64, 34.04], [7.56, 6.56, 31.5], [5.13, 4.39, 31.37], [0.69, 8.73, 31.3], [2.41, 6.53, 30.86], [4.98, 10.71, 49.1], [2.46, 0.47, 49.1], [6.71, 0.47, 48.73], [8.62, 10.71, 48.77], [6.85, 0.47, 46.1], [4.35, 10.71, 46.02], [0.07, 10.71, 46.03], [1.91, 0.47, 45.85], [0.05, 10.73, 43.26], [6.27, 0.46, 43.08], [1.93, 0.46, 43.08], [3.8, 10.68, 42.9], [1.92, 0.49, 40.35], [8.14, 10.7, 40.17], [3.8, 10.7, 40.17], [5.68, 0.43, 39.98], [3.79, 10.73, 37.44], [1.33, 0.46, 37.25], [5.67, 0.46, 37.25], [7.55, 10.68, 37.07], [5.67, 0.45, 34.55], [3.21, 10.68, 34.29], [7.52, 10.67, 34.34], [0.71, 0.42, 34.32], [7.55, 10.79, 31.63], [5.14, 8.7, 31.27], [0.78, 0.51, 31.74], [2.52, 10.82, 31.11], [4.98, 2.52, 49.1], [2.46, 4.57, 49.1], [6.71, 4.57, 48.73], [8.62, 2.52, 48.77], [6.85, 4.57, 46.1], [4.35, 2.52, 46.02], [0.07, 2.52, 46.03], [1.91, 4.57, 45.85], [0.05, 2.54, 43.26], [6.27, 4.56, 43.08], [1.93, 4.56, 43.08], [3.8, 2.48, 42.9], [1.92, 4.59, 40.35], [8.14, 2.51, 40.17], [3.8, 2.51, 40.17], [5.68, 4.53, 39.98], [3.79, 2.54, 37.44], [1.33, 4.56, 37.25], [5.67, 4.56, 37.25], [7.55, 2.48, 37.07], [5.67, 4.56, 34.51], [3.19, 2.52, 34.44], [7.52, 2.52, 34.39], [0.7, 4.57, 34.15], [7.55, 2.41, 31.74], [5.11, 0.59, 31.54], [0.74, 4.36, 31.43], [2.55, 2.45, 31.49]], "largest_force_eV_per_A": 0.029}, "notes_on_the_results": {"warnings": ["Spin–orbit coupling may close or invert PbSe's gap, so its edges may be out by a few tenths of an eV.", "The comparison with measurements had no search of the whole zone, and took every spin–orbit shift from r²SCAN, so it doesn't test how the edges of PbSe are found here."]}, "run_times": ["structure search with the learned potential PET-MAD and D3 (172 atoms): 165 s on 16 vCPUs (AMD EPYC).", "r²SCAN+rVV10 potentials and edges of a bulk crystal in our DFT code, 2 runs (2 to 4 atoms): 4 to 6 s each on 16 vCPUs (AMD EPYC).", "HSE06 band edges of a bulk crystal in our DFT code (2 atoms): 6 s on 16 vCPUs (AMD EPYC).", "HSE06 band edges of a bulk crystal in our DFT code (4 atoms): 18 s on 16 vCPUs (AMD EPYC).", "r²SCAN+rVV10 relaxation of a slab in our DFT code, 3 runs (84 to 172 atoms): 74 to 629 s each on 16 vCPUs (Intel Xeon).", "r²SCAN+rVV10 single point of a slab in our DFT code, 3 runs (84 to 172 atoms): 115 to 518 s each on 16 vCPUs (Intel Xeon).", "HSE06 band edges of PbSe, at listed points and over the zone, in our DFT code (2 atoms): 9 s on 16 vCPUs (Intel Xeon).", "HSE06 band edges of PbSe over the zone, without and with spin–orbit coupling, each started from r²SCAN, in our DFT code (2 atoms): 41 s on 16 vCPUs (Intel Xeon).", "HSE06 band edges of KHoS₂, at listed points and over the zone, in our DFT code (4 atoms): 15 s on 16 vCPUs (Intel Xeon)."]}